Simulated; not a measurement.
{"formula": "Ba3YMnS6", "space_group": "R-3c", "property": "orbital make-up of the electronic states", "method": {"name": "r²SCAN+rVV10, with Löwdin's projections of the states", "program": "our DFT code", "known_error": "In our tests on 61 crystals, our DFT code and VASP agreed within 0.05 eV on a centre and 1 point on a share nine times in ten, but another choice of orbitals often changes a share by 10 to 60% of itself, and typically moves a centre by 0.1 eV, or by 0.3 for an early metal's d and 0.7 for a metal's p."}, "notes": ["Our DFT code projects the states on free atoms' orbitals, made orthogonal by Löwdin's method, and our own script averages over energy, so counts and shares are approximate.", "A shell's centre is the mean energy of the middle 80% of its filled states, over all its element's atoms, and its marks are the means around their 10% and 90% points. Its count includes its share of the bonds, so a formally empty shell has one too.", "Energies are from the Fermi level, and states are counted down to −12 eV, or −17 for Ba 5p, Y 4d and S 3p. A shell may have gaps between its marks, so its centre is a mean and needn't be a level. Weight in a distant band can pull a mark far out, and the centre too.", "Densities of states are of both spins, and are converged to about 5%, except beside narrow peaks and in dips. Those at the Fermi level are averaged over about 0.1 eV, so beside a steep edge they take in its tail.", "The rest of the states lies in shells that aren't named, such as most elements' outer s, or in no orbital, as between the atoms. Most metals' empty p shells aren't projected on, so their neighbours' counts and shares take in part of that weight.", "The empty d shell of Ba is projected on for the shares, and not for the counts.", "The d shells of Ba and Y are wide enough to take in part of the neighbours' states, so their weight in the filled states and at the Fermi level can be too high.", "These states are calculated without spin–orbit coupling, which would split Ba 5p.", "The remaining notes are on the crystal's structure and ground state.", "Without a U, r²SCAN+rVV10 can turn an insulating sulfide or selenide with moments into a metal, as r²SCAN did GaV₄S₈ in our tests, though most such metals had no gap in HSE06 either.", "r²SCAN+rVV10 can give a metal moments that are too large, or that the real one lacks, and can choose the wrong order."], "caution": "The crystal's structure or ground state is in some doubt; see the notes after the results.", "values": {"filled_shells": {"Ba 5p": {"electrons_per_atom": 6.0, "centre_eV": -12.68, "lower_mark_eV": -13.6, "upper_mark_eV": -11.6}, "Y 4d": {"electrons_per_atom": 1.8, "centre_eV": null, "lower_mark_eV": null, "upper_mark_eV": -1.8}, "Mn 3d": {"electrons_per_atom": 5.3, "centre_eV": -3.44, "lower_mark_eV": -4.3, "upper_mark_eV": -1.5}, "S 3p": {"electrons_per_atom": 5.1, "centre_eV": -2.53, "lower_mark_eV": -4.1, "upper_mark_eV": -1.3}}, "states_at_the_fermi_level_per_eV_per_atom": 0.32, "mean_states_per_eV_per_atom_in_ranges_from_the_fermi_level": {"−1.5 to 0 eV": 0.38, "−0.3 to 0 eV": 0.3, "0 to 0.3 eV": 0.3, "0 to 1.5 eV": 0.085}, "shares_at_the_fermi_level_percent": {"S 3p": 59, "Mn 3d": 29, "Ba 5d": 6, "Y 4d": 1, "the rest": 5}, "states_at_the_fermi_level_per_eV_per_atom_of_its_element": {"Ba 5d": 0.074, "Y 4d": 0.021, "Mn 3d": 1.01, "S 3p": 0.35}}, "structure": {"cell": {"a": 11.977, "c": 13.544}, "sites": [["Ba", "18e", 0.379, 0, 0.25], ["Y", "6a", 0, 0, 0.25], ["Mn", "6b", 0, 0, 0], ["S", "36f", 0.0275, 0.1787, 0.3873]], "relaxed_in": "r²SCAN+rVV10", "starting_structure": "a guess, made by putting other elements into another crystal's structure, and relaxing or resizing it with learned potentials"}, "ground_state": {"method": "r²SCAN+rVV10", "program": "our DFT code", "energy_above_hull_meV_per_atom": 0, "magnetic_order": "ferromagnetic"}, "notes_on_the_results": {"notes": ["Part of Y 4d lies far down, among the s bands, which pull its lower mark down to −12.3 eV, and can pull its centre too, which comes out at −4.13 eV, so neither is given as a value.", "Within 1.5 eV of the Fermi level the density of states, per eV and atom and averaged over about 0.1 eV, is highest (1.18) at −1.45 eV. Unaveraged, it is under 0.002, as in a gap or a very light band, from about +0.33 to +1.23 eV.", "The remaining notes are on the crystal's structure and ground state.", "The Mn ions lie on a symmetry axis and, by a rough count from the net moment, may have their d level partly filled. Uniform strains that split it led to no clearly lower state, but no run started from a Jahn–Teller distortion that alternates from ion to ion. So r²SCAN+rVV10 could have missed a gap that needs such a distortion, or an order of the orbitals or charges.", "The ground state's Fermi level lies about 0.3 eV above a gap of about 0.7 eV, with 2 electrons between them for every 22 atoms, and about 0.3 eV below a gap of about 0.9 eV, with 2 holes between them for every 22 atoms."]}, "run_times": {"this_property": ["Our DFT code, r²SCAN+rVV10 single point with density of states, 2 runs (22 atoms, 5×5×5 k-mesh, 8×8×8 k-mesh for the density of states, spin-polarised): 82 to 88 s each on 16 vCPUs (AMD EPYC).", "Of these, the runs added for the analysis of the shells (methods run: r²SCAN+rVV10) used 22 vCPU-minutes.", "Of these, the runs added for the analysis of the Fermi level (methods run: r²SCAN+rVV10) used 23 vCPU-minutes.", "A calculation may also rest on runs that weren't added for it."]}}